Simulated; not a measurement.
{"series": "The (110) films of Ta (bcc), with O on the upper face", "what_changes": "the thickness", "about": "These values are gathered from the members' own records, and the series may have further members that aren't given here. A pair of members is compared in the methods that have both. The methods disagree on it if two put it in opposite orders, each by more than any stated margin, and it's otherwise too close to tell if one is within that margin. Signs are counted likewise. A percentage is null where the mean size is within the margin. Agreement between methods doesn't show that they're right.", "quantities": [{"quantity": "the ballistic conductance per area along [1-1-1], in 1/(fΩ m²)", "methods_and_checks": ["Plane-wave DFT in VASP, for perfect, free-standing cuts through the crystal, relaxed in r²SCAN, and scaled to each other method's lattice. The cover has one atom in every 2 repeats of the bare film, or 6.5 per nm². It's perfectly ordered, so it changes the bands but scatters nothing. Its atoms lie 3.3 Å apart, in rows that are 4.7 Å apart and run at 55° to [1-1-1] and 0° to [001]. PBEsol+SOC has spin–orbit coupling. Sizes are nominal. The ballistic conductance counts the open channels at 300 K, and isn't a resistivity. It hasn't been checked against measurements."], "members": [{"member": "0.70 nm, of Ta6O", "r²SCAN": 0.889, "PBEsol": 0.91, "RPBE": 0.876, "PBEsol+SOC": 0.896}, {"member": "1.17 nm, of Ta10O", "r²SCAN": 0.996, "PBEsol": 1.03, "RPBE": 0.987, "PBEsol+SOC": 1.01}], "agreement": {"margin": 0.05, "all methods": {"on_each_member's_sign": {"agree": 2, "disagree": 0}, "on_each_pair's_order": {"agree": 1, "disagree": 0}}, "PBEsol against r²SCAN": {"on_each_member's_sign": {"agree": 2, "disagree": 0}, "on_each_pair's_order": {"agree": 1, "disagree": 0}, "mean_difference": 0.0275, "mean_absolute_difference_as_percent_of_the_mean_size": 2.9, "mean_absolute_difference_in_changes_between_members_as_percent_of_their_mean_size": 12.1}, "RPBE against r²SCAN": {"on_each_member's_sign": {"agree": 2, "disagree": 0}, "on_each_pair's_order": {"agree": 1, "disagree": 0}, "mean_difference": -0.011, "mean_absolute_difference_as_percent_of_the_mean_size": 1.2, "mean_absolute_difference_in_changes_between_members_as_percent_of_their_mean_size": 3.7}, "PBEsol+SOC against r²SCAN": {"on_each_member's_sign": {"agree": 2, "disagree": 0}, "on_each_pair's_order": {"agree": 1, "disagree": 0}, "mean_difference": 0.0105, "mean_absolute_difference_as_percent_of_the_mean_size": 1.1, "mean_absolute_difference_in_changes_between_members_as_percent_of_their_mean_size": 6.5}}}, {"quantity": "the ballistic conductance per area along [001], in 1/(fΩ m²)", "methods_and_checks": ["Plane-wave DFT in VASP, for perfect, free-standing cuts through the crystal, relaxed in r²SCAN, and scaled to each other method's lattice. The cover has one atom in every 2 repeats of the bare film, or 6.5 per nm². It's perfectly ordered, so it changes the bands but scatters nothing. Its atoms lie 3.3 Å apart, in rows that are 4.7 Å apart and run at 55° to [1-1-1] and 0° to [001]. PBEsol+SOC has spin–orbit coupling. Sizes are nominal. The ballistic conductance counts the open channels at 300 K, and isn't a resistivity. It hasn't been checked against measurements."], "members": [{"member": "0.70 nm, of Ta6O", "r²SCAN": 1.06, "PBEsol": 1.09, "RPBE": 1.04, "PBEsol+SOC": 1.07}, {"member": "1.17 nm, of Ta10O", "r²SCAN": 1.35, "PBEsol": 1.4, "RPBE": 1.34, "PBEsol+SOC": 1.39}], "agreement": {"margin": 0.05, "all methods": {"on_each_member's_sign": {"agree": 2, "disagree": 0}, "on_each_pair's_order": {"agree": 1, "disagree": 0}}, "PBEsol against r²SCAN": {"on_each_member's_sign": {"agree": 2, "disagree": 0}, "on_each_pair's_order": {"agree": 1, "disagree": 0}, "mean_difference": 0.04, "mean_absolute_difference_as_percent_of_the_mean_size": 3.3, "mean_absolute_difference_in_changes_between_members_as_percent_of_their_mean_size": 6.9}, "RPBE against r²SCAN": {"on_each_member's_sign": {"agree": 2, "disagree": 0}, "on_each_pair's_order": {"agree": 1, "disagree": 0}, "mean_difference": -0.015, "mean_absolute_difference_as_percent_of_the_mean_size": 1.2, "mean_absolute_difference_in_changes_between_members_as_percent_of_their_mean_size": 3.4}, "PBEsol+SOC against r²SCAN": {"on_each_member's_sign": {"agree": 2, "disagree": 0}, "on_each_pair's_order": {"agree": 1, "disagree": 0}, "mean_difference": 0.025, "mean_absolute_difference_as_percent_of_the_mean_size": 2.1, "mean_absolute_difference_in_changes_between_members_as_percent_of_their_mean_size": 10.3}}}, {"quantity": "the adsorption energy over half a molecule, in eV", "methods_and_checks": ["Plane-wave DFT in VASP, for perfect, free-standing cuts through the crystal, relaxed in r²SCAN, and scaled to each other method's lattice. The cover has one atom in every 2 repeats of the bare film, or 6.5 per nm². It's perfectly ordered, so it changes the bands but scatters nothing. Its atoms lie 3.3 Å apart, in rows that are 4.7 Å apart and run at 55° to [1-1-1] and 0° to [001]. PBEsol+SOC has spin–orbit coupling. Sizes are nominal. The ballistic conductance counts the open channels at 300 K, and isn't a resistivity. It hasn't been checked against measurements."], "members": [{"member": "0.70 nm, of Ta6O", "r²SCAN": -5.12, "PBEsol": -4.91, "RPBE": -4.52}, {"member": "1.17 nm, of Ta10O", "r²SCAN": -5.03, "PBEsol": -4.84, "RPBE": -4.43}], "agreement": {"margin": 0.03, "all methods": {"on_each_member's_sign": {"agree": 2, "disagree": 0}, "on_each_pair's_order": {"agree": 1, "disagree": 0}}, "PBEsol against r²SCAN": {"on_each_member's_sign": {"agree": 2, "disagree": 0}, "on_each_pair's_order": {"agree": 1, "disagree": 0}, "mean_difference": 0.2, "mean_absolute_difference_as_percent_of_the_mean_size": 3.9, "mean_absolute_difference_in_changes_between_members_as_percent_of_their_mean_size": 22.2}, "RPBE against r²SCAN": {"on_each_member's_sign": {"agree": 2, "disagree": 0}, "on_each_pair's_order": {"agree": 1, "disagree": 0}, "mean_difference": 0.6, "mean_absolute_difference_as_percent_of_the_mean_size": 11.8, "mean_absolute_difference_in_changes_between_members_as_percent_of_their_mean_size": 0.0}}}]}